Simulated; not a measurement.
{"film": "amorphous Ga–Zn oxide (Ga:Zn = 5:1)", "defect": "an added N₂ molecule", "series": "N₂ molecules in amorphous Ga–Zn oxide (Ga:Zn = 5:1), from site to site", "method": "Plane-wave PAW DFT in our DFT code, at the one k-point (¼, ¼, ¼) and at the film's own fixed lattice. r²SCAN found the structures, with the middle of a smooth cutoff at 330 eV in the searches and then at 540 eV. HSE06, DD-PBE0 and HISS are single points at those structures, at 510 eV. DD-PBE0 has 1/ε∞ = 0.309 of exact exchange, by the film's calculated ε∞, and HISS is a double range-separated hybrid. An even number of electrons was relaxed without spin, and then tested for a lower magnetic state in r²SCAN, but not in the hybrids. \"HSE06, relaxed\" is no single point, but has each structure converged again in HSE06. At each charge DFT relaxed starting structures about the site. Where a first round of those gave a form of the wanted sort, with an even number of electrons, a learned potential proposed more. The lowest form of that sort was taken, which needn't be the lowest in the cell. Where hops were searched, it then settled, step by step, into any lower minimum that it reaches with its charge kept, either over less than 0.2 eV or, if that minimum is no hop away, by a way no higher than its lowest hop. The film wasn't annealed about it. Only whole, neutral N₂ was searched. The first starts lay within about 3.5 Å of the chosen O, and were followed wherever they relaxed to. No dispersion correction was added, which would lower a molecule's energy in the film. Its turning and rattling are treated as harmonic vibrations, which is crude in a wide void. A formation energy counts from the free molecule at rest. The edges are from a 2×2×2 mesh through Γ. Electrons that spread over more than a quarter of the atoms are the band's, and give no value. Atoms' charges and spins, lengths and harmonic wavenumbers are r²SCAN's, the last with all but the defect's own atoms held. A free energy adds the ideal gases, those atoms' modes and an O₂'s spin states, less the chosen O's three modes for each O of the film that those atoms include or replace, and no other change in the film's vibrations or edges. To see whether the glass itself had relaxed, each of r²SCAN's forms was undone and relaxed, which can miss a gain. A form one hop away wasn't, and may include one. It's the end of a hop that was recorded, and others may end lower. In, Ga and Zn count as bonded to O, F or N within 2.65, 2.35 and 2.5 Å, and to Cl within 0.35 more. Two anions are bonded within 2.1 Å, or 2.3 with Cl. A metal's count of O leaves out an added O₂. Its bond to O is broken or made if it passes that length by 0.15 Å on both sides. Coordinates are in Å from the middle of the defect's anions, or from the O that has most of a lone hole, as are a form's distances to the chosen site and to other forms. The film's change leaves out any atom that is added or taken out, with its bonds.", "film's_making": "The film is modelled by 8 cubic, periodic and stoichiometric cells of 174 atoms, with no surface and no hydrogen of their own. A learned potential cooled each from a melt, at 10 K/ps from 1,900 to 700 K, at no pressure. r²SCAN relaxed the cells to zero pressure, though a cube keeps a shear stress of about 1 GPa, and aged them: it put a vacancy (neutral, and +2) or a proton at each O, or a hydride beside each metal atom, relaxed, undid that and relaxed again, and kept any form that was over 0.04 eV lower with no O–O or metal–metal bond. A wider search can still find lower ones. A sputtered or ALD film isn't made so, and its structure may differ.", "known_errors": "At 30 sites of ten such defects in three compositions, r²SCAN's search was repeated with up to twice the starts and other random shakes. Of their 55 forms, 51 kept their energy within 0.05 eV. The other four differed by 0.3 to 0.5 eV (20 to 35% of r²SCAN's mean gap), two each way, so a search can miss a lower form. In cells four times as large, relaxed again in r²SCAN at the lower cutoff and with no new search, 55 formation energies moved by 0.13 eV, and 39 levels by 0.12 (root mean squares; both about 9% of that gap). Those of charged added O, of two holes and of two trapped electrons moved by up to 0.5. At the same structures, 16 r²SCAN levels differed in VASP by 0.04 eV, and 47 formation energies by 0.08 (root mean squares; 3 and 6% of that gap).", "lab_check": "No energy or level of this defect in an amorphous film was compared with a measurement, so those and their trends with composition are unchecked.", "cell": {"atoms": "Ga60 Zn12 O102", "side_Å": 12.78, "film's_density_g/cm³": 5.2}, "site": "cell 6, site 99, an O that was chosen beside its cell's widest void", "cell's_gap_eV": {"r²SCAN": 2.15, "HSE06": 3.37, "DD-PBE0": 4.68, "HISS": 4.33, "HSE06, relaxed": 3.42}, "charges": [{"charge": "0", "starting_structures": "27", "it_is": "an N₂ molecule", "bonds": ["N–N at 1.094 Å"], "its_anions": [{"atom": "N", "its_metals_(and_how_many_O_each_has)": "none", "Bader_charge_e": -0.02}, {"atom": "N", "its_metals_(and_how_many_O_each_has)": "Zn at 2.44 Å (4 O)", "Bader_charge_e": -0.07}], "from_the_chosen_site_Å": 2.12, "film's_change": {"furthest_move": "O by 0.37 Å"}, "atoms_within_3.5_Å_xyz": "N 0.52 0.09 0.15; N -0.52 -0.09 -0.15; O -0.02 1.59 1.87; O -1.14 -2.08 1.12; O 1.54 -0.87 -1.98; Zn -1.61 1.10 -1.98; O 0.19 1.78 -2.23; Zn -0.60 2.88 0.41; O 1.70 -2.33 0.76; O -2.21 2.03 -0.35; O -1.56 -0.93 -2.51; Ga 0.06 -1.80 -2.59; Ga 1.73 0.95 -2.50; Ga 0.14 -3.21 0.34; Ga 2.81 -1.46 -0.66; Ga -0.66 -1.75 2.90; O 3.41 -0.13 0.56", "its_own_atoms'_wavenumbers_cm⁻¹": [2382, 289, 280, 265, 188, 138], "formation_energy_eV": {"r²SCAN": 1.7, "HSE06": 2.05, "DD-PBE0": 1.97, "HISS": 1.83, "HSE06, relaxed": 2.05}, "to_add_for_a_free_energy_eV": {"against": "1 bar of N₂", "100 °C": 0.63}}], "note_on_the_runs": "A run of rough relaxations has up to four, with the time of all and the steps of the longest.", "run_times": ["rough r²SCAN relaxations of a search, in our DFT code, 9 runs (174 to 176 atoms): 69 to 1,053 s each on 4 vCPUs (AMD EPYC, Intel Xeon).", "relaxations with a learned potential, and not DFT (176 atoms): 5 s on one shared H100.", "r²SCAN relaxation and single point, in our DFT code, 2 runs (174 to 176 atoms): 371 to 545 s each on 8 vCPUs (Intel Xeon).", "single points in HSE06, DD-PBE0, HISS, with the search for lower states, in our DFT code, 2 runs (174 to 176 atoms): 40 to 50 s each on one H100.", "HSE06 relaxation and single point, in our DFT code, 2 runs (174 to 176 atoms): 21 to 24 s each on one H100.", "r²SCAN force constants by finite differences, in our DFT code, 2 runs (174 to 176 atoms): 406 to 777 s each on 8 vCPUs (Intel Xeon).", "the molecule N₂ in each method, with its modes, in our DFT code (2 atoms): 217 s on 8 vCPUs (AMD EPYC).", "single points in r²SCAN, HSE06, DD-PBE0, HISS, with the search for lower states, in our DFT code (174 atoms): 133 s on one H100.", "single points in HSE06, with the search for lower states, in our DFT code (174 atoms): 40 s on one H100."]}